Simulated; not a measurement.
{"material": "F-43m BP(110) on F-43m BeTe(110)", "family": "junctions of semiconductors and insulators", "design": {"substrate": "BeTe", "film": "BP", "fit": 1}, "method": "One abrupt interface between two stoichiometric slabs in vacuum, at 0 K, with the film strained to the substrate. Indices are on the axes of each space group's standard setting. Each crystal was relaxed beforehand in r²SCAN+rVV10 in VASP. The learned potential PET-MAD ranked its faces and endings, and with D3 chose the arrangement, and but for magnetic metals and some other magnets set the film's thinning and inner displacements and each slab's far face, which DFT holds as they are. r²SCAN+rVV10 in our DFT code (PAW, 480 eV, dipole correction) relaxed up to 6 Å on each side of the interface, and the same atoms of each slab alone, for up to three pairs of endings. The values are those of the pair with the highest work of separation less the cost of its two cuts, which is the potential's less what the bare slabs gain in DFT. Band edges are those of the unstrained bulk crystals in HSE06, plus any spin–orbit shift from r²SCAN in VASP, lined up by the atoms' potentials in each slab's middle, and followed to the interface along any field there.", "check_against_measurements": {"summary": "The valence offsets were compared with published measurements on 103 pairs, whatever face was measured, and the conduction offsets on 40, many of them derived from measured gaps. They were 0.91 and 0.93 eV off (root mean square). Half of the valence offsets were within 0.38 eV, but 19 missed by over 1 eV, and the worst by 3.9 eV. Sorted afterwards, those with a face that is said to be made neutral by a partly filled plane, or with a warning of a field, did no better than predicting no change, and those with a gap of over 6 eV were about 1.2 eV off. The work and the dipole are unchecked. About a fifth of the library was added after this comparison: most of its magnets, ordered alloys and semimetals, every crystal of over 24 atoms, and those with Pr, Nd or a noble gas.", "properties": {"valence offset": {"bar": "missed, with a mean error in a change of 0.92 eV, against a bar of 0.35 and 1.76 for predicting no change", "least_change_taken_as_resolved": "0.95 eV"}, "conduction offset": {"bar": "missed, with a mean error in a change of 0.70 eV, against a bar of 0.35 and 1.42 for predicting no change", "least_change_taken_as_resolved": "0.95 eV"}}}, "known_limit": "Our DFT code often warns that a k-mesh, which is shifted off Γ, lacks the crystal's symmetry. For 107 bulk crystals with that warning, the HSE06 gaps were within 0.1 eV of VASP's. Its effect on the slabs is untested.", "warnings": ["Nothing tests how far the two crystals would react in time, or whether this interface could be grown. Other faces, endings or oxygen contents can give very different values."], "substrate": {"formula": "BeTe", "space_group": "F-43m", "lattice_lengths_A": [5.645, 5.645, 5.645], "face": "(110)", "cells_in_the_ending": 1, "outer_planes_before_relaxing": "BeTe, BeTe at 2.0 Å", "on_the_relaxed_bare_face": "each element's outermost atom lies at a depth of 0.0 Å for Te and 0.6 Å for Be", "hse06_gap_eV": 2.38, "r2scan_rvv10_gap_without_spin_orbit_coupling_eV": 2.3, "spin_orbit_coupling_included": true, "bare_ionisation_energy_eV": 5.42, "bare_electron_affinity_eV": 3.03}, "film": {"formula": "BP", "space_group": "F-43m", "lattice_lengths_A": [4.527, 4.527, 4.527], "face": "(110)", "cells_in_the_ending": 1, "outer_planes_before_relaxing": "BP, BP at 1.6 Å", "on_the_relaxed_bare_face": "each element's outermost atom lies at a depth of 0.0 Å for P and 0.5 Å for B", "note": "The lattice lengths are the unstrained crystal's, and the bare levels the strained film's.", "hse06_gap_eV": 1.95, "r2scan_rvv10_gap_without_spin_orbit_coupling_eV": 1.38, "spin_orbit_coupling_included": false, "bare_ionisation_energy_eV": 6.24, "bare_electron_affinity_eV": 4.29}, "fit": "3 cells of BP(110) on 2 of BeTe(110), with [1-1-2] along [001], in 45.1 Å² and 124 atoms; the film is strained by +1.8% and +1.8% in the plane and −0.4% along its normal", "values": {"valence_offset_eV": 0.22, "conduction_offset_eV": -0.22, "work_of_separation_J_per_m2": 0.92, "shortest_distance_across_A": 2.03, "interface_dipole_eV": 1.04, "alignment": "straddling (type I), with the lower conduction edge in BP and the higher valence edge in BP"}, "standard_errors": {}, "definitions": {"valence_offset_eV": "The film's valence edge less the substrate's.", "conduction_offset_eV": "The film's conduction edge less the substrate's.", "work_of_separation_J_per_m2": "The energy to part the interface into two relaxed slabs, with the film still strained.", "shortest_distance_across_A": "The shortest distance between an atom of the substrate and one of the film.", "interface_dipole_eV": "How far joining raises the film's levels against the substrate's, from where a common vacuum level puts them."}, "search": ["the learned potential PET-MAD, with D3's dispersion, relaxed 32 placings, and has a work of separation of 0.95 J/m² for this one", "BeTe ends, before relaxing and in one cell of its face, in BeTe, BeTe at 2.0 Å", "BP ends, before relaxing and in one cell of its face, in BP, BP at 1.6 Å"], "other_endings": [], "bonding": "shortest distance across 2.03 Å (B–Be, the film's atom first); contacts within 1.17 times their covalent radii and 0.7 Å of both atoms' shortest: B–Be 2.2 per nm² at 2.03 Å, P–Be 2.2 per nm² at 2.09 Å, B–Te 4.4 per nm² at 2.24–2.58 Å, P–Te 2.2 per nm² at 2.62 Å", "structure": {"cell_A": [[0.0, 5.645, 0.0], [-7.983, 0.0, 0.0], [0.0, 0.0, 53.76]], "symbols": "Be Te Be Te Be Te Be Te Be Te Be Te Be Te Be Te Be Te Be Te Be Te Be Te Be Te Be Te Be Te Be Te Be Te Be Te Be Te Be Te B P B P B P B P B P B P B P B P B P B P B P B P B P B P B P B P B P B P B P B P B P B P B P B P B P B P B P B P B P B P B P B P B P B P B P B P B P B P B P B P B P B P", "substrate_atoms": 40, "positions_from_the_learned_potential_A": [[-1.99, 2.41, 7.18], [-3.99, 1.3, 6.54], [-3.99, 0.01, 8.62], [-1.99, 4.24, 8.71], [-1.99, 2.81, 10.7], [-3.99, 1.4, 10.67], [-3.99, 0.0, 12.67], [-2.0, 4.23, 12.67], [-2.0, 2.82, 14.66], [-3.99, 1.41, 14.66], [-3.99, 0.0, 16.66], [-2.0, 4.23, 16.66], [-2.0, 2.82, 18.66], [-3.99, 1.41, 18.66], [-3.97, 0.01, 20.67], [-1.99, 4.23, 20.62], [-2.06, 2.87, 22.63], [-4.0, 1.46, 22.64], [-3.64, 0.87, 25.05], [-2.11, 4.62, 24.39], [-5.98, 2.41, 7.18], [-7.98, 1.3, 6.54], [-7.98, 0.01, 8.62], [-5.98, 4.24, 8.71], [-5.99, 2.81, 10.7], [-7.98, 1.4, 10.67], [0.0, 0.0, 12.67], [-5.99, 4.23, 12.67], [-5.99, 2.82, 14.66], [-7.98, 1.41, 14.66], [-7.98, 0.0, 16.66], [-5.99, 4.23, 16.66], [-5.99, 2.82, 18.66], [0.0, 1.41, 18.66], [-0.01, 5.63, 20.59], [-5.99, 4.26, 20.66], [-6.01, 2.67, 22.47], [-0.04, 1.33, 22.62], [-7.82, 5.35, 24.52], [-6.44, 3.33, 24.78], [-2.76, 1.04, 46.76], [-1.97, 4.98, 47.22], [-2.62, 4.05, 45.54], [-1.93, 2.21, 45.52], [-2.63, 1.22, 43.92], [-1.96, 4.99, 43.93], [-2.62, 4.04, 42.33], [-1.95, 2.17, 42.33], [-2.62, 1.22, 40.74], [-1.95, 4.99, 40.74], [-2.62, 4.04, 39.15], [-1.95, 2.17, 39.15], [-2.62, 1.22, 37.55], [-1.95, 4.99, 37.55], [-2.62, 4.04, 35.96], [-1.95, 2.17, 35.96], [-2.62, 1.22, 34.36], [-1.95, 4.99, 34.36], [-2.62, 4.04, 32.77], [-1.95, 2.17, 32.77], [-2.63, 1.22, 31.18], [-1.96, 4.99, 31.17], [-2.62, 4.03, 29.57], [-1.95, 2.15, 29.59], [-2.6, 1.19, 28.02], [-1.96, 4.96, 27.94], [-2.7, 3.87, 26.41], [-2.04, 2.04, 26.33], [-5.42, 2.93, 46.76], [-4.63, 1.22, 47.22], [-5.28, 0.29, 45.54], [-4.59, 4.09, 45.52], [-5.29, 3.1, 43.92], [-4.62, 1.23, 43.93], [-5.29, 0.28, 42.33], [-4.62, 4.05, 42.33], [-5.29, 3.1, 40.74], [-4.62, 1.23, 40.74], [-5.29, 0.28, 39.15], [-4.62, 4.05, 39.15], [-5.29, 3.1, 37.55], [-4.62, 1.23, 37.55], [-5.29, 0.28, 35.96], [-4.62, 4.05, 35.96], [-5.29, 3.1, 34.36], [-4.62, 1.23, 34.36], [-5.29, 0.28, 32.77], [-4.62, 4.05, 32.77], [-5.29, 3.1, 31.18], [-4.62, 1.23, 31.18], [-5.29, 0.29, 29.59], [-4.62, 4.06, 29.59], [-5.33, 3.09, 28.04], [-4.58, 1.24, 28.01], [-5.14, 0.38, 26.38], [-4.68, 4.13, 26.51], [-0.1, 4.81, 46.76], [-7.29, 3.1, 47.22], [-7.94, 2.17, 45.54], [-7.25, 0.33, 45.52], [-7.95, 4.98, 43.92], [-7.28, 3.11, 43.93], [-7.95, 2.16, 42.33], [-7.28, 0.29, 42.33], [-7.95, 4.99, 40.74], [-7.28, 3.11, 40.74], [-7.95, 2.16, 39.15], [-7.28, 0.29, 39.15], [-7.95, 4.99, 37.55], [-7.28, 3.11, 37.55], [-7.95, 2.16, 35.96], [-7.28, 0.29, 35.96], [-7.95, 4.99, 34.36], [-7.28, 3.11, 34.36], [-7.95, 2.16, 32.77], [-7.28, 0.29, 32.77], [-7.95, 4.99, 31.17], [-7.28, 3.12, 31.18], [-7.96, 2.17, 29.6], [-7.28, 0.3, 29.57], [-7.93, 5.02, 27.94], [-7.3, 3.15, 28.02], [-7.96, 2.15, 26.48], [-7.15, 0.41, 26.37]], "relaxed_positions_A": [[-1.99, 2.41, 7.18], [-3.99, 1.3, 6.54], [-3.99, 0.01, 8.62], [-1.99, 4.24, 8.71], [-1.99, 2.81, 10.7], [-3.99, 1.4, 10.67], [-3.99, 0.0, 12.67], [-2.0, 4.23, 12.67], [-2.0, 2.82, 14.66], [-3.99, 1.41, 14.66], [-3.99, 0.0, 16.66], [-2.0, 4.23, 16.66], [-2.0, 2.82, 18.66], [-3.99, 1.41, 18.66], [-3.97, -0.0, 20.68], [-1.99, 4.22, 20.63], [-2.03, 2.86, 22.65], [-4.0, 1.47, 22.64], [-3.68, 0.91, 25.08], [-2.1, 4.62, 24.41], [-5.98, 2.41, 7.18], [-7.98, 1.3, 6.54], [-7.98, 0.01, 8.62], [-5.98, 4.24, 8.71], [-5.99, 2.81, 10.7], [-7.98, 1.4, 10.67], [0.0, 0.0, 12.67], [-5.99, 4.23, 12.67], [-5.99, 2.82, 14.66], [-7.98, 1.41, 14.66], [-7.98, 0.0, 16.66], [-5.99, 4.23, 16.66], [-5.99, 2.82, 18.66], [0.0, 1.41, 18.66], [-0.02, 5.62, 20.59], [-5.99, 4.25, 20.66], [-6.01, 2.67, 22.48], [-0.02, 1.31, 22.61], [-7.81, 5.33, 24.54], [-6.44, 3.33, 24.79], [-2.76, 1.06, 46.8], [-1.97, 4.99, 47.25], [-2.62, 4.06, 45.57], [-1.93, 2.22, 45.56], [-2.63, 1.23, 43.95], [-1.96, 5.0, 43.96], [-2.62, 4.06, 42.37], [-1.95, 2.18, 42.37], [-2.62, 1.23, 40.77], [-1.95, 5.0, 40.77], [-2.62, 4.06, 39.18], [-1.95, 2.18, 39.18], [-2.62, 1.23, 37.58], [-1.95, 5.0, 37.58], [-2.62, 4.06, 35.99], [-1.95, 2.18, 35.99], [-2.62, 1.23, 34.4], [-1.95, 5.0, 34.4], [-2.62, 4.06, 32.8], [-1.95, 2.18, 32.8], [-2.63, 1.23, 31.21], [-1.95, 5.0, 31.2], [-2.62, 4.04, 29.6], [-1.95, 2.16, 29.62], [-2.6, 1.2, 28.04], [-1.97, 4.97, 27.97], [-2.71, 3.88, 26.44], [-2.04, 2.06, 26.36], [-5.42, 2.94, 46.8], [-4.63, 1.23, 47.25], [-5.28, 0.3, 45.57], [-4.59, 4.1, 45.56], [-5.29, 3.11, 43.95], [-4.62, 1.24, 43.96], [-5.28, 0.29, 42.37], [-4.61, 4.06, 42.37], [-5.28, 3.12, 40.77], [-4.61, 1.24, 40.77], [-5.28, 0.29, 39.18], [-4.61, 4.06, 39.18], [-5.28, 3.12, 37.58], [-4.61, 1.24, 37.58], [-5.28, 0.29, 35.99], [-4.61, 4.06, 35.99], [-5.28, 3.12, 34.4], [-4.61, 1.24, 34.4], [-5.28, 0.29, 32.8], [-4.61, 4.06, 32.8], [-5.28, 3.12, 31.21], [-4.62, 1.24, 31.21], [-5.28, 0.3, 29.61], [-4.62, 4.07, 29.62], [-5.32, 3.1, 28.05], [-4.59, 1.25, 28.03], [-5.14, 0.38, 26.39], [-4.68, 4.15, 26.54], [-0.1, 4.82, 46.8], [-7.29, 3.11, 47.25], [-7.94, 2.18, 45.57], [-7.25, 0.34, 45.56], [-7.95, 4.99, 43.95], [-7.28, 3.12, 43.96], [-7.95, 2.17, 42.37], [-7.28, 0.3, 42.37], [-7.95, 5.0, 40.77], [-7.28, 3.12, 40.77], [-7.95, 2.17, 39.18], [-7.28, 0.3, 39.18], [-7.95, 5.0, 37.58], [-7.28, 3.12, 37.58], [-7.95, 2.17, 35.99], [-7.28, 0.3, 35.99], [-7.95, 5.0, 34.4], [-7.28, 3.12, 34.4], [-7.95, 2.17, 32.8], [-7.28, 0.3, 32.8], [-7.95, 5.0, 31.2], [-7.27, 3.13, 31.21], [-7.96, 2.19, 29.62], [-7.28, 0.31, 29.59], [-7.93, 5.03, 27.96], [-7.3, 3.16, 28.03], [-7.97, 2.16, 26.5], [-7.16, 0.41, 26.38]], "largest_force_eV_per_A": 0.013}, "run_times": ["structure search with the learned potential PET-MAD and D3 (124 atoms): 395 s on 16 vCPUs (AMD EPYC).", "r²SCAN+rVV10 potentials and edges of a bulk crystal in our DFT code, 2 runs (2 atoms): 4 to 6 s each on 16 vCPUs (AMD EPYC, Intel Xeon).", "HSE06 band edges of a bulk crystal in our DFT code, 2 runs (2 atoms): 6 to 7 s each on 16 vCPUs (Intel Xeon).", "r²SCAN+rVV10 relaxation of a slab in our DFT code, 3 runs (40 to 124 atoms): 16 to 732 s each on 16 vCPUs (AMD EPYC, Intel Xeon).", "r²SCAN+rVV10 single point of a slab in our DFT code, 3 runs (40 to 124 atoms): 22 to 103 s each on 16 vCPUs (AMD EPYC)."]}